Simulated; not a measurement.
{"formula": "Sr9As4S15", "space_group": "R3m", "property": "surface energy and band edges", "of": {"face": "(1 1 -2 0)", "terminations": ["S, with Sr at 0.09 Å beneath it as cut", "Sr, with 2 S at 0.18 Å, SrAs2S3 at 1.89 Å, 2 S at 3.61 Å, Sr at 3.79 Å, S at 4.10 Å and 2 Sr at 4.22 Å beneath it as cut"]}, "method": {"name": "r²SCAN+rVV10 on a slab", "program": "dft"}, "notes": ["The cut breaks 15.1 Sr–S (2.94 to 3.19 Å) bonds per nm², for the two new faces together.", "The slab's two sides differ, so its energy and stress are their means, and any pair of numbers is in the order of the terminations.", "The slab is bare and stoichiometric. A learned potential (PET-OMat) chose its cut.", "The remaining notes are on the crystal's structure and ground state.", "The gap in r²SCAN+rVV10 is typically 20 to 30% too narrow, by our tests."], "caution": "Some of these results are doubtful; see the notes after them.", "values": {"mean_surface_energy_J_per_m2": null, "ionisation_energy_eV": null, "electron_affinity_eV": null}, "structure": {"cell": {"a": 18.093, "c": 7.6}, "sites": [["Sr", "9b", 0.0844, 0.9156, 0], ["Sr", "18c", 0.1065, 0.4221, 0.1534], ["As", "3a", 0, 0, 0.5822], ["As", "9b", 0.1923, 0.8077, 0.7145], ["S", "9b", 0.146, 0.854, 0.3019], ["S", "9b", 0.2522, 0.7478, 0.891], ["S", "9b", 0.2694, 0.7306, 0.3888], ["S", "18c", 0.0264, 0.4197, 0.5011]], "relaxed_in": "r²SCAN+rVV10", "starting_structure": "a guess, made by putting other elements into another crystal's structure, and relaxing or resizing it with learned potentials", "slab": {"atoms": 84, "thickness_A": 27.1, "surface_cell": {"a": 7.6, "b": 10.75, "gamma": 76.4}}}, "ground_state": {"method": "r²SCAN+rVV10", "program": "dft", "energy_above_hull_meV_per_atom": 0, "magnetic_order": "none"}, "notes_on_the_results": {"notes": ["As cut, the slab has an electric field inside, from a polar cut or from charge that passes between its sides, and it wasn't relaxed. Another termination of this face needn't have one. Such a field tilts a slab's levels, and makes its energy depend on its thickness. So its figures are unreliable, and none is given as a value."], "on_the_method": {"known_error": "None applies, since it gives no value."}}, "run_times": {"this_property": ["The learned potential PET-OMat, first guess at the structure, which DFT may not use (28 atoms): 13 s on 4 vCPUs (AMD EPYC).", "The learned potential PET-OMat, screening and relaxations of candidate slabs, 6 runs: from 90 s (at most 128 atoms, 1 face) to 6.3 min (at most 128 atoms, 12 faces) on 16 vCPUs (AMD EPYC), summing to 16 min.", "r²SCAN+rVV10 single point, 21 runs: from 26 s (28 atoms, 48 k-points) to 10 min (140 atoms, 24 k-points, cell with vacuum) on 16 vCPUs (AMD EPYC), summing to 54 min.", "r²SCAN+rVV10 single point, 5 runs (28 atoms): from 25 s (20 k-points) to 71 s (30 k-points) on 4 vCPUs, summing to 3.3 min.", "r²SCAN+rVV10 relaxation in a fixed cell, 2 runs (cell with vacuum): 67 s (56 atoms, 6 k-points, 10 steps) and 3.4 min (84 atoms, 9 k-points, 11 steps) on 16 vCPUs (AMD EPYC).", "r²SCAN+rVV10 single point with band energies (84 atoms, 12 k-points, bands at 17 k-points, cell with vacuum): 3.1 min on 16 vCPUs (AMD EPYC).", "r²SCAN+rVV10 single point with band energies (28 atoms, 3×3×3 k-mesh, bands at 1 k-point): 22 s on 4 vCPUs (AMD EPYC).", "HSE06 single point with band energies (28 atoms, 3×3×3 k-mesh, bands at 2 k-points): 51 s on 32 vCPUs (AMD EPYC).", "Together these used 22 vCPU-hours.", "These runs were for 8 cuts of its faces together."]}}